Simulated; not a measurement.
{"material": "C2/m SrBi₂O₄(100) on P4₂/mnm TiO₂(110)", "family": "junctions of semiconductors and insulators", "design": {"substrate": "TiO2", "film": "SrBi2O4", "fit": 1}, "method": "One abrupt interface between two stoichiometric slabs in vacuum, at 0 K, with the film strained to the substrate. Indices are on the axes of each space group's standard setting. Each crystal was relaxed beforehand in r²SCAN+rVV10 in VASP. The learned potential PET-MAD ranked its faces and endings, and with D3 chose the arrangement, and but for magnetic metals and some other magnets set the film's thinning and inner displacements and each slab's far face, which DFT holds as they are. r²SCAN+rVV10 in our DFT code (PAW, 480 eV, dipole correction) relaxed up to 6 Å on each side of the interface, and the same atoms of each slab alone, for up to three pairs of endings. The values are those of the pair with the highest work of separation less the cost of its two cuts, which is the potential's less what the bare slabs gain in DFT. Band edges are those of the unstrained bulk crystals in HSE06, plus any spin–orbit shift from r²SCAN in VASP, lined up by the atoms' potentials in each slab's middle, and followed to the interface along any field there.", "check_against_measurements": {"summary": "The valence offsets were compared with published measurements on 103 pairs, whatever face was measured, and the conduction offsets on 40, many of them derived from measured gaps. They were 0.91 and 0.93 eV off (root mean square). Half of the valence offsets were within 0.38 eV, but 19 missed by over 1 eV, and the worst by 3.9 eV. Sorted afterwards, those with a face that is said to be made neutral by a partly filled plane, or with a warning of a field, did no better than predicting no change, and those with a gap of over 6 eV were about 1.2 eV off. The work and the dipole are unchecked. About a fifth of the library was added after this comparison: most of its magnets, ordered alloys and semimetals, every crystal of over 24 atoms, and those with Pr, Nd or a noble gas.", "properties": {"valence offset": {"bar": "missed, with a mean error in a change of 0.92 eV, against a bar of 0.35 and 1.76 for predicting no change", "least_change_taken_as_resolved": "0.95 eV"}, "conduction offset": {"bar": "missed, with a mean error in a change of 0.70 eV, against a bar of 0.35 and 1.42 for predicting no change", "least_change_taken_as_resolved": "0.95 eV"}}}, "known_limit": "Our DFT code often warns that a k-mesh, which is shifted off Γ, lacks the crystal's symmetry. For 107 bulk crystals with that warning, the HSE06 gaps were within 0.1 eV of VASP's. Its effect on the slabs is untested.", "warnings": ["Nothing tests how far the two crystals would react in time, or whether this interface could be grown. Other faces, endings or oxygen contents can give very different values."], "caution": "Some of these results are doubtful; see the notes after them.", "substrate": {"formula": "TiO2", "space_group": "P4_2/mnm", "lattice_lengths_A": [4.587, 4.587, 2.957], "face": "(110)", "cells_in_the_ending": 1, "outer_planes_before_relaxing": "O, Ti₂O₂ at 1.3 Å, O at 2.5 Å", "on_the_relaxed_bare_face": "each element's outermost atom lies at a depth of 0.0 Å for O and 1.1 Å for Ti", "hse06_gap_eV": 3.37, "r2scan_rvv10_gap_without_spin_orbit_coupling_eV": 2.21, "spin_orbit_coupling_included": false, "bare_ionisation_energy_eV": 8.07, "bare_electron_affinity_eV": 4.69}, "film": {"formula": "SrBi2O4", "space_group": "C2/m", "lattice_lengths_A": [19.207, 4.337, 6.036], "face": "(100)", "cells_in_the_ending": 1, "outer_planes_before_relaxing": "BiO₂, Bi at 0.4 Å, O at 1.9 Å, O at 2.5 Å", "on_the_relaxed_bare_face": "each element's outermost atom lies at a depth of 0.0 Å for Bi, 0.3 Å for O and 3.1 Å for Sr", "note": "The lattice lengths are the unstrained crystal's, and the bare levels the strained film's.", "hse06_gap_eV": 3.53, "r2scan_rvv10_gap_without_spin_orbit_coupling_eV": 2.99, "spin_orbit_coupling_included": true, "bare_ionisation_energy_eV": 5.39, "bare_electron_affinity_eV": 1.85}, "fit": "3 cells of SrBi₂O₄(100) on 4 of TiO₂(110), with [001] along [001], in 76.7 Å² and 228 atoms; the film is strained by −0.3% and −2.0% in the plane and +1.0% along its normal", "values": {"valence_offset_eV": 0.52, "conduction_offset_eV": 0.67, "work_of_separation_J_per_m2": 0.64, "shortest_distance_across_A": 1.75, "interface_dipole_eV": -2.16, "alignment": "staggered (type II), with the lower conduction edge in TiO₂ and the higher valence edge in SrBi₂O₄"}, "standard_errors": {}, "definitions": {"valence_offset_eV": "The film's valence edge less the substrate's.", "conduction_offset_eV": "The film's conduction edge less the substrate's.", "work_of_separation_J_per_m2": "The energy to part the interface into two relaxed slabs, with the film still strained.", "shortest_distance_across_A": "The shortest distance between an atom of the substrate and one of the film.", "interface_dipole_eV": "How far joining raises the film's levels against the substrate's, from where a common vacuum level puts them."}, "search": ["the learned potential PET-MAD, with D3's dispersion, relaxed 32 placings, and has a work of separation of 0.70 J/m² for this one", "TiO₂ ends, before relaxing and in one cell of its face, in O, Ti₂O₂ at 1.3 Å, O at 2.5 Å", "SrBi₂O₄ ends, before relaxing and in one cell of its face, in BiO₂, Bi at 0.4 Å, O at 1.9 Å, O at 2.5 Å"], "other_endings": [], "bonding": "shortest distance across 1.75 Å (O–Ti, the film's atom first); contacts within 1.17 times their covalent radii and 0.7 Å of both atoms' shortest: O–Ti 1.3 per nm² at 1.75 Å", "structure": {"cell_A": [[5.915, 0.0, 0.0], [0.0, 12.975, 0.0], [0.0, 0.0, 50.4]], "symbols": "O Ti Ti O O O O Ti Ti O O O O Ti Ti O O O O Ti Ti O O O O Ti Ti O O O O Ti Ti O O O O Ti Ti O O O O Ti Ti O O O O Ti Ti O O O O Ti Ti O O O O Ti Ti O O O O Ti Ti O O O O Ti Ti O O O O Ti Ti O O O O Ti Ti O O O O Ti Ti O O O O Ti Ti O O O O Ti Ti O O O O Ti Ti O O O O Ti Ti O O O O Ti Ti O O O O Ti Ti O O O O Ti Ti O O O O Ti Ti O O O Bi O O Bi O O Sr Sr O O Bi O O Bi Bi O O Bi O O Sr Sr O O Bi O O Bi Bi O O Bi O O Sr Sr O O Bi O O Bi Bi O O Bi O O Sr Sr O O Bi O O Bi Bi O O Bi O O Sr Sr O O Bi O O Bi Bi O O Bi O O Sr Sr O O Bi O O Bi", "substrate_atoms": 144, "positions_from_the_learned_potential_A": [[0.01, 12.97, 6.56], [0.0, 3.24, 8.02], [1.5, 0.0, 7.63], [1.48, 2.03, 7.69], [1.48, 4.46, 7.7], [0.0, 0.0, 9.1], [0.0, 3.24, 9.82], [0.01, 12.97, 10.96], [1.48, 3.24, 11.18], [1.48, 5.19, 11.06], [1.48, 1.3, 11.06], [0.0, 3.24, 12.35], [0.0, 0.0, 13.06], [0.0, 3.24, 14.33], [1.48, 0.0, 14.33], [1.48, 1.97, 14.33], [1.48, 4.51, 14.33], [0.0, 0.0, 15.6], [0.0, 3.24, 16.3], [0.0, 0.0, 17.57], [1.48, 3.24, 17.57], [1.48, 5.22, 17.57], [1.48, 1.27, 17.57], [0.0, 3.24, 18.84], [0.0, 0.0, 19.54], [5.91, 3.27, 20.88], [1.48, 0.04, 20.72], [1.47, 1.93, 20.82], [1.48, 4.5, 20.83], [0.0, 0.0, 22.1], [0.01, 3.21, 22.79], [0.01, 0.01, 23.89], [1.46, 3.32, 24.15], [1.5, 5.26, 24.22], [1.48, 1.22, 24.26], [5.91, 3.27, 25.31], [0.01, 6.48, 6.56], [0.0, 9.73, 8.02], [1.5, 6.49, 7.63], [1.48, 8.51, 7.69], [1.48, 10.95, 7.7], [0.0, 6.49, 9.1], [0.0, 9.73, 9.82], [0.01, 6.49, 10.96], [1.48, 9.73, 11.18], [1.48, 11.67, 11.06], [1.48, 7.79, 11.06], [0.0, 9.73, 12.35], [0.0, 6.49, 13.06], [0.0, 9.73, 14.33], [1.48, 6.49, 14.33], [1.48, 8.46, 14.33], [1.48, 11.0, 14.33], [0.0, 6.49, 15.6], [0.0, 9.73, 16.3], [0.0, 6.49, 17.57], [1.48, 9.73, 17.57], [1.48, 11.71, 17.57], [1.48, 7.76, 17.57], [0.0, 9.73, 18.84], [0.0, 6.49, 19.54], [5.87, 9.77, 20.88], [1.35, 6.53, 20.88], [1.48, 8.48, 20.83], [1.48, 11.05, 20.82], [5.9, 6.5, 22.05], [0.01, 9.76, 22.79], [5.85, 6.49, 24.51], [1.43, 9.66, 24.14], [1.48, 11.75, 24.25], [1.5, 7.71, 24.22], [5.91, 9.7, 25.32], [2.97, 12.97, 6.56], [2.96, 3.24, 8.02], [4.45, 0.0, 7.63], [4.44, 2.03, 7.69], [4.44, 4.46, 7.7], [2.96, 0.0, 9.1], [2.96, 3.24, 9.82], [2.97, 12.97, 10.96], [4.44, 3.24, 11.18], [4.44, 5.19, 11.06], [4.44, 1.3, 11.06], [2.96, 3.24, 12.35], [2.96, 0.0, 13.06], [2.96, 3.24, 14.33], [4.44, 0.0, 14.33], [4.44, 1.97, 14.33], [4.44, 4.51, 14.33], [2.96, 0.0, 15.6], [2.96, 3.24, 16.3], [2.96, 0.0, 17.57], [4.44, 3.24, 17.57], [4.44, 5.22, 17.57], [4.44, 1.27, 17.57], [2.96, 3.24, 18.84], [2.96, 0.0, 19.54], [2.95, 3.29, 20.87], [4.43, 0.04, 20.71], [4.44, 1.93, 20.82], [4.43, 4.5, 20.82], [2.96, 12.98, 22.1], [2.96, 3.21, 22.79], [2.95, 12.97, 23.88], [4.41, 3.24, 24.2], [4.37, 5.24, 24.2], [4.43, 1.21, 24.26], [2.96, 3.26, 25.32], [2.97, 6.48, 6.56], [2.96, 9.73, 8.02], [4.45, 6.49, 7.63], [4.44, 8.51, 7.69], [4.44, 10.95, 7.7], [2.96, 6.49, 9.1], [2.96, 9.73, 9.82], [2.97, 6.49, 10.96], [4.44, 9.73, 11.18], [4.44, 11.67, 11.06], [4.44, 7.79, 11.06], [2.96, 9.73, 12.35], [2.96, 6.49, 13.06], [2.96, 9.73, 14.33], [4.44, 6.49, 14.33], [4.44, 8.46, 14.33], [4.44, 11.0, 14.33], [2.96, 6.49, 15.6], [2.96, 9.73, 16.3], [2.96, 6.49, 17.57], [4.44, 9.73, 17.57], [4.44, 11.71, 17.57], [4.44, 7.76, 17.57], [2.96, 9.73, 18.84], [2.96, 6.49, 19.54], [2.91, 9.74, 20.87], [4.42, 6.54, 20.69], [4.43, 8.48, 20.82], [4.44, 11.05, 20.83], [2.95, 6.48, 22.05], [2.96, 9.76, 22.79], [2.96, 6.48, 23.82], [4.38, 9.74, 24.21], [4.43, 11.76, 24.27], [4.37, 7.73, 24.21], [2.95, 9.71, 25.32], [3.28, 2.15, 43.84], [3.91, 12.96, 43.52], [5.39, 2.15, 43.48], [0.15, 12.96, 43.36], [2.56, 2.15, 41.94], [0.06, 4.32, 41.35], [3.57, 12.96, 40.76], [0.78, 2.16, 40.19], [4.29, 2.14, 39.58], [1.77, 0.0, 39.02], [4.2, 2.14, 37.57], [4.88, 12.96, 37.39], [0.44, 2.16, 37.4], [1.09, 4.33, 37.1], [3.91, 12.97, 34.19], [4.55, 2.16, 33.89], [0.12, 0.01, 33.9], [0.8, 2.17, 33.72], [3.23, 4.31, 32.26], [0.7, 2.18, 31.71], [4.23, 2.2, 31.06], [1.43, 12.97, 30.55], [4.91, 12.97, 29.99], [2.46, 2.15, 29.34], [4.87, 4.24, 27.86], [5.44, 2.2, 28.09], [0.97, 12.97, 27.76], [1.62, 2.15, 27.47], [3.28, 6.48, 43.84], [3.91, 4.31, 43.52], [5.39, 6.48, 43.48], [0.15, 4.31, 43.36], [2.56, 6.48, 41.94], [0.06, 8.64, 41.35], [3.57, 4.31, 40.76], [0.78, 6.48, 40.19], [4.29, 6.47, 39.58], [1.77, 4.33, 39.02], [4.2, 6.46, 37.57], [4.88, 4.31, 37.39], [0.44, 6.49, 37.4], [1.09, 8.65, 37.1], [3.91, 4.32, 34.19], [4.55, 6.48, 33.89], [0.12, 4.33, 33.9], [0.8, 6.5, 33.72], [3.23, 8.64, 32.26], [0.71, 6.49, 31.71], [4.19, 6.48, 31.13], [1.43, 4.35, 30.5], [4.93, 4.44, 29.89], [2.46, 6.48, 29.34], [4.87, 8.73, 27.87], [5.82, 6.49, 26.26], [1.08, 4.5, 27.86], [1.97, 6.48, 27.36], [3.28, 10.8, 43.84], [3.91, 8.64, 43.52], [5.39, 10.8, 43.48], [0.15, 8.64, 43.36], [2.56, 10.8, 41.94], [0.06, 12.97, 41.35], [3.57, 8.64, 40.76], [0.78, 10.81, 40.19], [4.29, 10.8, 39.58], [1.77, 8.65, 39.02], [4.2, 10.79, 37.57], [4.88, 8.64, 37.39], [0.44, 10.81, 37.4], [1.09, 0.0, 37.1], [3.91, 8.64, 34.19], [4.55, 10.81, 33.89], [0.12, 8.66, 33.9], [0.8, 10.83, 33.72], [3.23, 12.96, 32.26], [0.7, 10.8, 31.71], [4.23, 10.76, 31.06], [1.43, 8.62, 30.5], [4.93, 8.52, 29.89], [2.47, 10.81, 29.34], [4.74, 12.97, 28.0], [5.45, 10.76, 28.1], [1.08, 8.47, 27.86], [1.62, 10.81, 27.47]], "relaxed_positions_A": [[0.01, 12.97, 6.56], [0.0, 3.24, 8.02], [1.5, 0.0, 7.63], [1.48, 2.03, 7.69], [1.48, 4.46, 7.7], [0.0, 0.0, 9.1], [0.0, 3.24, 9.82], [0.01, 12.97, 10.96], [1.48, 3.24, 11.18], [1.48, 5.19, 11.06], [1.48, 1.3, 11.06], [0.0, 3.24, 12.35], [0.0, 0.0, 13.06], [0.0, 3.24, 14.33], [1.48, 0.0, 14.33], [1.48, 1.97, 14.33], [1.48, 4.51, 14.33], [0.0, 0.0, 15.6], [0.0, 3.24, 16.3], [0.0, 0.0, 17.57], [1.48, 3.24, 17.57], [1.48, 5.22, 17.57], [1.48, 1.27, 17.57], [0.0, 3.24, 18.84], [0.0, 0.0, 19.54], [5.94, 3.22, 20.89], [1.48, -0.02, 20.73], [1.48, 1.93, 20.81], [1.49, 4.5, 20.82], [0.0, -0.0, 22.1], [0.01, 3.22, 22.79], [0.01, -0.0, 23.9], [1.49, 3.32, 24.15], [1.5, 5.26, 24.24], [1.48, 1.22, 24.26], [5.92, 3.26, 25.32], [0.01, 6.48, 6.56], [0.0, 9.73, 8.02], [1.5, 6.49, 7.63], [1.48, 8.51, 7.69], [1.48, 10.95, 7.7], [0.0, 6.49, 9.1], [0.0, 9.73, 9.82], [0.01, 6.49, 10.96], [1.48, 9.73, 11.18], [1.48, 11.67, 11.06], [1.48, 7.79, 11.06], [0.0, 9.73, 12.35], [0.0, 6.49, 13.06], [0.0, 9.73, 14.33], [1.48, 6.49, 14.33], [1.48, 8.46, 14.33], [1.48, 11.0, 14.33], [0.0, 6.49, 15.6], [0.0, 9.73, 16.3], [0.0, 6.49, 17.57], [1.48, 9.73, 17.57], [1.48, 11.71, 17.57], [1.48, 7.76, 17.57], [0.0, 9.73, 18.84], [0.0, 6.49, 19.54], [5.94, 9.71, 20.89], [1.49, 6.46, 20.72], [1.49, 8.47, 20.82], [1.48, 11.04, 20.81], [5.92, 6.48, 22.06], [0.0, 9.76, 22.79], [5.86, 6.49, 24.53], [1.49, 9.66, 24.15], [1.48, 11.76, 24.26], [1.5, 7.72, 24.24], [5.92, 9.71, 25.32], [2.97, 12.97, 6.56], [2.96, 3.24, 8.02], [4.45, 0.0, 7.63], [4.44, 2.03, 7.69], [4.44, 4.46, 7.7], [2.96, 0.0, 9.1], [2.96, 3.24, 9.82], [2.97, 12.97, 10.96], [4.44, 3.24, 11.18], [4.44, 5.19, 11.06], [4.44, 1.3, 11.06], [2.96, 3.24, 12.35], [2.96, 0.0, 13.06], [2.96, 3.24, 14.33], [4.44, 0.0, 14.33], [4.44, 1.97, 14.33], [4.44, 4.51, 14.33], [2.96, 0.0, 15.6], [2.96, 3.24, 16.3], [2.96, 0.0, 17.57], [4.44, 3.24, 17.57], [4.44, 5.22, 17.57], [4.44, 1.27, 17.57], [2.96, 3.24, 18.84], [2.96, 0.0, 19.54], [2.99, 3.24, 20.88], [4.44, -0.03, 20.73], [4.44, 1.93, 20.81], [4.44, 4.5, 20.83], [2.96, 12.97, 22.1], [2.95, 3.21, 22.79], [2.96, 12.98, 23.89], [4.44, 3.25, 24.21], [4.37, 5.25, 24.2], [4.44, 1.21, 24.26], [2.96, 3.25, 25.32], [2.97, 6.48, 6.56], [2.96, 9.73, 8.02], [4.45, 6.49, 7.63], [4.44, 8.51, 7.69], [4.44, 10.95, 7.7], [2.96, 6.49, 9.1], [2.96, 9.73, 9.82], [2.97, 6.49, 10.96], [4.44, 9.73, 11.18], [4.44, 11.67, 11.06], [4.44, 7.79, 11.06], [2.96, 9.73, 12.35], [2.96, 6.49, 13.06], [2.96, 9.73, 14.33], [4.44, 6.49, 14.33], [4.44, 8.46, 14.33], [4.44, 11.0, 14.33], [2.96, 6.49, 15.6], [2.96, 9.73, 16.3], [2.96, 6.49, 17.57], [4.44, 9.73, 17.57], [4.44, 11.71, 17.57], [4.44, 7.76, 17.57], [2.96, 9.73, 18.84], [2.96, 6.49, 19.54], [2.98, 9.71, 20.87], [4.55, 6.47, 20.87], [4.44, 8.47, 20.83], [4.44, 11.04, 20.81], [2.95, 6.49, 22.06], [2.95, 9.76, 22.78], [2.94, 6.49, 23.84], [4.45, 9.73, 24.21], [4.44, 11.76, 24.26], [4.37, 7.73, 24.21], [2.96, 9.72, 25.32], [3.33, 2.15, 43.88], [3.95, 12.97, 43.57], [5.43, 2.15, 43.53], [0.2, 12.96, 43.41], [2.6, 2.15, 41.99], [0.11, 4.32, 41.4], [3.61, 12.97, 40.81], [0.83, 2.16, 40.23], [4.34, 2.15, 39.63], [1.81, 0.0, 39.07], [4.25, 2.14, 37.61], [4.92, 12.97, 37.44], [0.49, 2.16, 37.44], [1.13, 4.33, 37.15], [3.96, 12.97, 34.24], [4.6, 2.16, 33.94], [0.16, 0.01, 33.94], [0.84, 2.18, 33.77], [3.27, 4.32, 32.31], [0.76, 2.18, 31.75], [4.28, 2.2, 31.14], [1.48, 12.98, 30.6], [4.96, 12.97, 30.06], [2.53, 2.17, 29.36], [4.89, 4.23, 27.93], [5.51, 2.2, 28.16], [1.02, 12.97, 27.82], [1.67, 2.16, 27.51], [3.33, 6.48, 43.88], [3.95, 4.32, 43.57], [5.43, 6.48, 43.53], [0.2, 4.31, 43.41], [2.6, 6.48, 41.99], [0.11, 8.64, 41.4], [3.61, 4.32, 40.81], [0.83, 6.48, 40.23], [4.34, 6.47, 39.63], [1.81, 4.33, 39.07], [4.25, 6.47, 37.61], [4.92, 4.31, 37.44], [0.49, 6.49, 37.44], [1.13, 8.65, 37.15], [3.96, 4.32, 34.24], [4.6, 6.49, 33.94], [0.16, 4.33, 33.94], [0.84, 6.5, 33.77], [3.27, 8.64, 32.31], [0.76, 6.49, 31.75], [4.24, 6.48, 31.19], [1.47, 4.35, 30.55], [4.97, 4.44, 29.95], [2.53, 6.49, 29.36], [4.89, 8.74, 27.93], [5.82, 6.49, 26.28], [1.1, 4.51, 27.9], [1.99, 6.49, 27.39], [3.33, 10.8, 43.88], [3.95, 8.64, 43.57], [5.43, 10.8, 43.53], [0.2, 8.64, 43.41], [2.6, 10.8, 41.99], [0.11, 12.97, 41.4], [3.61, 8.64, 40.81], [0.83, 10.81, 40.23], [4.34, 10.8, 39.63], [1.81, 8.65, 39.07], [4.25, 10.79, 37.61], [4.92, 8.64, 37.44], [0.49, 10.81, 37.44], [1.13, 0.0, 37.15], [3.96, 8.64, 34.24], [4.6, 10.81, 33.94], [0.16, 8.66, 33.94], [0.84, 10.83, 33.77], [3.27, 12.97, 32.31], [0.76, 10.8, 31.75], [4.28, 10.77, 31.14], [1.47, 8.62, 30.55], [4.97, 8.53, 29.95], [2.53, 10.81, 29.36], [4.79, 12.97, 28.07], [5.51, 10.77, 28.16], [1.1, 8.47, 27.9], [1.67, 10.81, 27.51]], "largest_force_eV_per_A": 0.056}, "notes_on_the_results": {"warnings": ["The joined cell has rearranged, moving an atom of O in SrBi₂O₄ by 1.5 Å, and another search could end elsewhere.", "The crystals have begun to react or mix, and the values include that. These atoms have lost at least half of their shortest bonds to their own crystal, and are bonded to the other: 1 O of SrBi₂O₄ (from Bi to Ti)."]}, "run_times": ["structure search with the learned potential PET-MAD and D3 (228 atoms): 545 s on 16 vCPUs (AMD EPYC).", "r²SCAN+rVV10 potentials and edges of a bulk crystal in our DFT code, 2 runs (6 to 14 atoms): 4 to 9 s each on 16 vCPUs (AMD EPYC).", "HSE06 band edges of a bulk crystal in our DFT code, 2 runs (6 to 14 atoms): 6 to 13 s each on 16 vCPUs (AMD EPYC).", "r²SCAN+rVV10 relaxation of a slab in our DFT code, 3 runs (84 to 228 atoms): 109 to 1,673 s each on 16 vCPUs (AMD EPYC, Intel Xeon).", "r²SCAN+rVV10 single point of a slab in our DFT code, 3 runs (84 to 228 atoms): 58 to 337 s each on 16 vCPUs (AMD EPYC)."]}